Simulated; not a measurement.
{"step": "C–H → H in one of that atom's back bonds, in a cell of charge −1", "site": "a dangling bond on C, backed by three Si (a C adatom over a second-layer C)", "place": "0.5 Å into the amorphous SiO₂ from interface 1, the Si face, (0001), of 4H-SiC under SiO₂", "stack": "SiO₂ on the polar faces of 4H-SiC", "series": ["H that leaves one passivated site, to end in a back bond (at H182, a dangling bond on C, backed by three Si (a C adatom over a second-layer C)) in a stack of SiO₂ on the polar faces of 4H-SiC, by the charge", "the step X–H → H in one of that atom's back bonds, in a cell of charge −1 (X is the site's own atom), at the dangling bonds in a stack of SiO₂ on the polar faces of 4H-SiC"], "model": "The clean cell has 282 atoms and is 11.1 × 11.1 Å in the plane. It repeats 15 Å of 4H-SiC and 11 Å of amorphous SiO₂, with no vacuum. In the plane the 4H-SiC has r²SCAN's lattice constant (a = 3.078 Å). The film is one small, fully bonded network of about 2.2 g/cm³, which stands in for the glass. Interface 1 has 11 Si–O bonds to the film, with one C adatom on three Si. Interface 2 has eight C–Si and three C–O bonds to the film. The cell is one of 48 networks that were annealed by switching bonds under a model of springs, with eight H atoms on chosen sorts of site. The learned potential PET-MAD relaxed the lowest, and r²SCAN chose among eight for a low energy, a clean gap, a small field in the channel and a usual density. The cell was aged until 47 anneals and pushes with PET-MAD proposed nothing that r²SCAN put 0.01 eV lower. r²SCAN then relaxed its atoms and its period. A real interface has many local structures, and this is only one.", "method": "Plane-wave PAW DFT, with waves that fade out about a cutoff of 510 eV and end at 561, the one k-point (¼, ¼, ¼) and 0.01 eV of Gaussian smearing. A model of springs sketched routes for this step, with its possible partners and the sides from which they meet. PET-MAD and another learned potential followed those, and proposed 3 routes. The meta-GGA r²SCAN took a single point at each one's top, and relaxed the ends of each, with all atoms free in a fixed lattice.", "no_result": "No barrier could be calculated, as no route that was tried had both two stable ends and a converged band.", "each_route_in_r²SCAN": ["Both its ends relaxed to the same bonds.", "Both its ends relaxed to the same bonds.", "Both its ends relaxed to the same bonds."], "what_one_route's_ends_relaxed_to_in_r²SCAN": {"start": [{"atom": "H283", "bonds_angstrom": {"C181": 1.087}}, {"atom": "C181", "bonds_angstrom": {"H283": 1.087, "Si178": 2.005, "Si176": 2.017, "Si175": 2.019}, "bond_angles_degrees": [82.1, 82.6, 82.7, 129.8, 130.7, 130.8]}, {"atom": "Si175", "bonds_angstrom": {"C160": 1.845, "C159": 1.936, "C157": 1.939, "C181": 2.019}, "bond_angles_degrees": [73.9, 104.0, 108.3, 108.8, 126.3, 126.8]}], "end": [{"atom": "H283", "bonds_angstrom": {"C181": 1.09}}, {"atom": "C181", "bonds_angstrom": {"H283": 1.09, "C160": 1.764, "Si178": 1.82, "Si176": 1.856}, "bond_angles_degrees": [65.2, 66.8, 104.9, 114.0, 115.7, 118.3]}, {"atom": "Si175", "bonds_angstrom": {"C159": 1.949, "C160": 1.972, "C157": 1.977}, "bond_angles_degrees": [100.4, 102.5, 107.2]}]}, "run_times": ["r²SCAN relaxation (282 atoms): 48 s on 16 vCPUs (AMD EPYC).", "r²SCAN single point with a search for lower states in the DFT code (282 atoms): 100 s on 16 vCPUs (AMD EPYC).", "sketches of the reaction's routes from a model of springs: 5 s on 2 vCPUs (AMD EPYC).", "searches for saddles and their ends with a learned potential, and not DFT (282 atoms): 14 s on one shared H100.", "search of the reaction's routes with the learned potential PET-MAD (282 atoms): 1,052 s on 16 vCPUs (AMD EPYC).", "r²SCAN single point, 3 runs (282 atoms): 150 to 338 s each on 16 vCPUs (AMD EPYC, Intel Xeon).", "r²SCAN relaxation of a reaction's end in the DFT code, 5 runs (282 atoms): 200 to 771 s each on 16 vCPUs (AMD EPYC, Intel Xeon)."]}